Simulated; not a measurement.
{"formula": "As8Se3", "space_group": "R-3m", "property": "orbital make-up of the electronic states", "method": {"name": "r²SCAN+rVV10, with Löwdin's projections of the states", "program": "our DFT code", "known_error": "In our tests on 61 crystals, our DFT code and VASP agreed within 0.05 eV on a centre and 1 point on a share nine times in ten, but another choice of orbitals often changes a share by 10 to 60% of itself, and typically moves a centre by 0.1 eV, or by 0.3 for an early metal's d and 0.7 for a metal's p."}, "notes": ["Our DFT code projects the states on free atoms' orbitals, made orthogonal by Löwdin's method, and our own script averages over energy, so counts and shares are approximate.", "A shell's centre is the mean energy of the middle 80% of its filled states, over all its element's atoms, and its marks are the means around their 10% and 90% points. Its count includes its share of the bonds, so a formally empty shell has one too.", "Energies are from the Fermi level, and states are counted down to −17 eV. A shell may have gaps between its marks, so its centre is a mean and needn't be a level. Weight in a distant band can pull a mark far out, and the centre too.", "Densities of states are of both spins, and are converged to about 5%, except beside narrow peaks and in dips. Those at the Fermi level are averaged over about 0.1 eV, so beside a steep edge they take in its tail.", "The rest of the states lies in shells that aren't named, such as most elements' outer s, or in no orbital, as between the atoms.", "These states are calculated without spin–orbit coupling, which would split Se 4p."], "values": {"filled_shells": {"As 4s": {"electrons_per_atom": 1.8, "centre_eV": -11.27, "lower_mark_eV": -14.8, "upper_mark_eV": -4.3}, "As 4p": {"electrons_per_atom": 3.1, "centre_eV": -4.52, "lower_mark_eV": null, "upper_mark_eV": -1.9}, "Se 4p": {"electrons_per_atom": 4.3, "centre_eV": -3.92, "lower_mark_eV": -7.9, "upper_mark_eV": -1.6}}, "states_at_the_fermi_level_per_eV_per_atom": 0.087, "mean_states_per_eV_per_atom_in_ranges_from_the_fermi_level": {"−1.5 to 0 eV": 0.18, "−0.3 to 0 eV": 0.058, "0 to 0.3 eV": 0.11, "0 to 1.5 eV": 0.52}, "shares_at_the_fermi_level_percent": {"As 4p": 71, "As 4s": 12, "Se 4p": 8, "the rest": 9}, "states_at_the_fermi_level_per_eV_per_atom_of_its_element": {"As 4s": 0.014, "As 4p": 0.086, "Se 4p": 0.026}}, "structure": {"cell": {"a": 3.747, "c": 61.524}, "sites": [["As", "6c", 0, 0, 0.0973], ["As", "6c", 0, 0, 0.1771], ["As", "6c", 0, 0, 0.3618], ["As", "6c", 0, 0, 0.4517], ["Se", "3a", 0, 0, 0], ["Se", "6c", 0, 0, 0.2811]], "relaxed_in": "r²SCAN+rVV10", "starting_structure": "a guess, made by putting other elements into a known structure and scaling its cell"}, "ground_state": {"method": "r²SCAN+rVV10", "program": "our DFT code", "energy_above_hull_meV_per_atom": 22, "magnetic_order": "none"}, "notes_on_the_results": {"notes": ["Part of As 4p lies far down, among the s bands, which pull its lower mark down to −10.5 eV, so that isn't given as a value.", "Within 1.5 eV of the Fermi level the density of states, per eV and atom and averaged over about 0.1 eV, is highest (0.81) at +1.25 eV. Within 1.5 eV of the Fermi level it is lowest (0.045) at −0.25 eV."]}, "run_times": {"this_property": ["Our DFT code, r²SCAN+rVV10 single point with density of states (11 atoms, 11×11×11 k-mesh, 20×20×20 k-mesh for the density of states): 74 s on 16 vCPUs (AMD EPYC)."]}}